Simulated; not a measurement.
{"formula": "Li4Re3O8", "space_group": "R-3m", "property": "Bader charges", "method": {"name": "r²SCAN, with Bader's analysis of the density", "program": "our DFT code", "known_error": "In our tests on over 100 crystals, our DFT code's and VASP's mean charges of an element differed by 0.01 e in the median, and by about 0.3 e at most, in perchlorates, where our DFT code's match a calculation with all the electrons."}, "notes": ["Sites are numbered by element in the order of the structure's list, and are given only where an element's atoms differ by 0.05 e or more.", "A Bader charge is not an oxidation state: in a salt it's usually smaller, and in an alloy it also counts how the atoms share the space.", "Our own script averages the atoms' charges, and gives any maximum of the density on a bond between two like atoms of a non-metal or metalloid to those atoms.", "The values leave out spin–orbit coupling.", "The remaining notes are on the crystal's structure and ground state.", "With spin–orbit coupling a gap in r²SCAN is usually too narrow, so it needn't be nearer the real one than the gap without.", "The magnetic orders were compared without spin–orbit coupling, which is strong on Re, and can change which is lowest.", "r²SCAN can choose the wrong magnetic order, or give one to a crystal that really has none."], "caution": "The crystal's structure or ground state is in some doubt; see the notes after the results.", "values": {"mean_charges_e": {"Li": 0.9, "Re": 2.04, "O": -1.21}, "charges_of_unlike_sites_e": {"O1": -1.21, "O2": -1.09, "O3": -1.21, "O4": -1.26}, "mean_basin_volumes_Å3": {"Li": 3.0, "Re": 10.6, "O": 13.2}}, "structure": {"cell": {"a": 5.688, "c": 32.018}, "sites": [["Li", "3a", 0, 0, 0], ["Li", "3b", 0, 0, 0.5], ["Li", "6c", 0, 0, 0.1742], ["Li", "6c", 0, 0, 0.2442], ["Li", "6c", 0, 0, 0.3139], ["Re", "18h", 0.1478, 0.8522, 0.584], ["O", "6c", 0, 0, 0.114], ["O", "6c", 0, 0, 0.3715], ["O", "18h", 0.1627, 0.8373, 0.4572], ["O", "18h", 0.1639, 0.8361, 0.95]], "relaxed_in": "r²SCAN", "starting_structure": "a guess, made by putting other elements into another crystal's structure, and relaxing or resizing it with learned potentials"}, "ground_state": {"method": "r²SCAN", "program": "our DFT code", "energy_above_hull_meV_per_atom": 33, "magnetic_order": "antiferromagnetic"}, "notes_on_the_results": {"notes": ["The remaining notes are on the crystal's structure and ground state.", "In its magnetic order, a distortion strains the crystal by up to 0.5% and shifts atoms by up to 0.03 Å, which is averaged out in the structure that is given.", "The ground state's band edges weren't searched for again with spin–orbit coupling, so its gap with that may be too wide.", "Without a U, the gap in r²SCAN of a compound with moments on an open d shell can be several times too narrow."]}, "run_times": {"this_property": ["Our DFT code, r²SCAN single point with Bader charges (60 atoms, 72 k-points, spin-polarised): 3.6 min on 16 vCPUs (Intel Xeon)."]}}